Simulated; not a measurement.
{"formula": "La2PtGe6", "space_group": "C2/m", "property": "plasma frequency and Fermi velocity", "method": {"name": "r²SCAN", "program": "The DFT code and BoltzTraP2 26.3.1", "known_error": "In our tests on 28 metals, its plasma frequencies missed the measured ones by 13% in the median and were mostly too high, most of all in the magnets Fe and FeSn, at 1.7 and 2.6 times the measured."}, "notes": ["BoltzTraP2 interpolated the bands from 1145 irreducible k-points. The sums over the Fermi surface are at 300 K, without spin–orbit coupling. The plasma frequency is Drude's, unscreened. All electrons are taken to have one mean free path λ, which isn't calculated. Correlations that make electrons heavier are left out."], "structure": {"cell": {"a": 8.227, "b": 8.404, "c": 11.469, "beta": 100.38}, "sites": [["La", "8j", 0.0836, 0.2498, 0.3346], ["Pt", "4i", 0.1976, 0, 0.7916], ["Ge", "4i", 0.0559, 0, 0.1085], ["Ge", "4i", 0.1426, 0, 0.5627], ["Ge", "4i", 0.36, 0, 0.4319], ["Ge", "4i", 0.5014, 0, 0.8914], ["Ge", "8j", 0.2228, 0.2774, 0.8914]], "relaxed_in": "r²SCAN", "starting_structure": "a guess, made by putting other elements into another crystal's structure, and relaxing or resizing it with learned potentials"}, "values": {"plasma_frequency_eV": 2.3, "rms_fermi_velocity_1e5_m_per_s": 4.56, "resistivity_times_mean_free_path_1e-16_ohm_m2": 44.9, "lowest_plasma_frequency_eV": 1.36, "highest_plasma_frequency_eV": 2.93, "resistivity_times_mean_free_path_along_best_axis_1e-16_ohm_m2": 28.9, "resistivity_times_mean_free_path_along_worst_axis_1e-16_ohm_m2": 107}, "ground_state": {"method": "r²SCAN", "program": "dft", "energy_above_hull_meV_per_atom": 7, "magnetic_order": "none"}, "notes_on_the_results": {"notes": ["The plasma frequency is 2.93 eV along b, 2.34 at 3° from a and 1.36 at 3° from the normal to the ab plane, with a root mean square of 2.30. On their own k-mesh, these sums have 0.21 states per eV and atom at the Fermi level.", "The resistivity times λ is 28.9 × 10⁻¹⁶ Ω m² along b, 43.7 at 3° from a and 107 at 3° from the normal to the ab plane, with a harmonic mean of 44.9."]}, "run_times": {"this_property": ["r²SCAN single point with band energies, 7 runs (18 atoms, 120 k-points): from 21 s (bands at 57 k-points) to 1.7 min (bands at 1,145 k-points) on 16 vCPUs (AMD EPYC), summing to 7.2 min.", "BoltzTraP2, band interpolation and Boltzmann transport, 4 runs (18 atoms): from 3 s (6 bands, 57 irreducible k-points) to 6 s (7 bands, 1,145 irreducible k-points) on 4 vCPUs (AMD EPYC), summing to 16 s.", "Together these used 1.9 vCPU-hours."]}}